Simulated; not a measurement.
{"series": "Reactions of MoO2F2 in the gas: exchange at Mo–F", "what_changes": "the other molecule", "about": "These values are gathered from the members' own records, and the series may have further members that aren't given here. A pair of members is compared in the methods that have both. The methods disagree on it if two put it in opposite orders, each by more than any stated margin, and it's otherwise too close to tell if one is within that margin. Signs are counted likewise. A percentage is null where the mean size is within the margin. Agreement between methods doesn't show that they're right.", "quantities": [{"quantity": "the reaction's enthalpy at 298 K, in kJ/mol", "methods_and_checks": ["Single points in def2-TZVPD in PySCF, on ωB97X-D3(BJ) structures (or in a few cases ωB97X-V's) that the learned potential OrbMol-v2 proposed, with harmonic thermal terms. Each is one reaction of free molecules in the gas, which was listed by rule, and the pair may react faster in another way. Against measurements on small molecules, ωB97M-V missed three of our five marks. Its reaction enthalpies are off by 7 kJ/mol on average (8%) in 27 cases with no transition metal, which passed, and by 20 (24%) in 14 with one, which missed. Its 16 rates of abstraction are off threefold on average, which passed. Its 12 other rates are off twentyfold, and their changes between like cases by 106%, which missed. The worst are its only two of transition metals: Ti(NMe2)4 with NH3 is ten million times too slow, for no known reason, and Fe(CO)4 with H2, which changes spin, 20,000 times too fast. Its 20 activation energies are off by 7 kJ/mol (42%), which missed. In that order CCSD(T), which lacks that Ti case, is off by 6%, 16%, elevenfold, eightfold and 21%. Four more cases have no calculated rate. Nearly all the rates are of silanes and germanes, and none is of Mo, W, Ru, Rh or Ir, nor of an exchange between centres, a silylation, an addition to an oxo or a transfer of O."], "members": [{"member": "MoO2F2 + (CH3)2NNH2 → MoO2(CH3N(CH3)NH)F + HF", "ωB97M-V": 5.5, "PW6B95-D3(BJ)": 1.7, "PBE0-D3(BJ)": 0.9, "r²SCAN-D4": 9.4}, {"member": "MoO2F2 + (CH3)3CNH2 → MoO2((CH3)3CNH)F + HF", "ωB97M-V": 21.5, "PW6B95-D3(BJ)": 15.6, "PBE0-D3(BJ)": 13.4, "r²SCAN-D4": 25.0}, {"member": "MoO2F2 + Al(C2H5)3 → MoO2(C2H5)F + Al(C2H5)2F", "ωB97M-V": -88.4, "PW6B95-D3(BJ)": -91.0, "PBE0-D3(BJ)": -87.3, "r²SCAN-D4": -82.4}, {"member": "MoO2F2 + Al(CH3)2Cl → MoO2ClF + Al(CH3)2F", "ωB97M-V": -20.7, "PW6B95-D3(BJ)": -25.9, "PBE0-D3(BJ)": -22.3, "r²SCAN-D4": -21.1}, {"member": "MoO2F2 + Al(CH3)3 → MoO2(CH3)F + Al(CH3)2F", "ωB97M-V": -78.7, "PW6B95-D3(BJ)": -79.8, "PBE0-D3(BJ)": -76.0, "r²SCAN-D4": -70.2}, {"member": "MoO2F2 + Al(N(CH3)2)3 → MoO2(N(CH3)2)F + Al(N(CH3)2)2F", "note": "Its own record has doubts.", "ωB97M-V": -84.7, "PW6B95-D3(BJ)": -90.9, "PBE0-D3(BJ)": -90.6, "r²SCAN-D4": -87.3}, {"member": "MoO2F2 + AlCl3 → MoO2ClF + AlCl2F", "ωB97M-V": -21.4, "PW6B95-D3(BJ)": -25.9, "PBE0-D3(BJ)": -23.0, "r²SCAN-D4": -22.4}, {"member": "MoO2F2 + AlH(CH3)2 → MoH(O)2F + Al(CH3)2F", "note": "Its own record has doubts.", "ωB97M-V": -74.6, "PW6B95-D3(BJ)": -70.7, "PBE0-D3(BJ)": -66.3, "r²SCAN-D4": -58.8}, {"member": "MoO2F2 + AlH3 → MoH(O)2F + AlH2F", "note": "Its own record has doubts.", "ωB97M-V": -66.5, "PW6B95-D3(BJ)": -62.4, "PBE0-D3(BJ)": -57.9, "r²SCAN-D4": -50.3}, {"member": "MoO2F2 + AlI3 → MoO2FI + AlFI2", "note": "Its own record has doubts.", "ωB97M-V": -29.6, "PW6B95-D3(BJ)": -33.8, "PBE0-D3(BJ)": -28.6, "r²SCAN-D4": -31.7}, {"member": "MoO2F2 + BCl3 → MoO2ClF + BCl2F", "ωB97M-V": -59.0, "PW6B95-D3(BJ)": -63.6, "PBE0-D3(BJ)": -60.0, "r²SCAN-D4": -59.1}, {"member": "MoO2F2 + BH3 → MoH(O)2F + BH2F", "ωB97M-V": -28.3, "PW6B95-D3(BJ)": -27.8, "PBE0-D3(BJ)": -24.2, "r²SCAN-D4": -11.4}, {"member": "MoO2F2 + CH3CH(CH3)OH → MoO2(CH3CH(CH3)O)F + HF", "ωB97M-V": -0.9, "PW6B95-D3(BJ)": -5.5, "PBE0-D3(BJ)": -6.1, "r²SCAN-D4": -1.1}, {"member": "MoO2F2 + CH3OH → MoO2(CH3O)F + HF", "ωB97M-V": 6.4, "PW6B95-D3(BJ)": 2.7, "PBE0-D3(BJ)": 2.1, "r²SCAN-D4": 6.3}, {"member": "MoO2F2 + H2O2 → MoO2(OOH)F + HF", "ωB97M-V": 13.1, "PW6B95-D3(BJ)": 10.8, "PBE0-D3(BJ)": 10.9, "r²SCAN-D4": 6.3}, {"member": "MoO2F2 + HCOOH → MoO2(HCOO)F + HF", "note": "Its own record has doubts.", "ωB97M-V": 16.0, "PW6B95-D3(BJ)": 16.3, "PBE0-D3(BJ)": 17.8, "r²SCAN-D4": 18.3}, {"member": "MoO2F2 + HCl → MoO2ClF + HF", "ωB97M-V": 4.0, "PW6B95-D3(BJ)": -2.0, "PBE0-D3(BJ)": -3.8, "r²SCAN-D4": 4.3}, {"member": "MoO2F2 + HI → MoO2FI + HF", "ωB97M-V": 7.2, "PW6B95-D3(BJ)": -3.5, "PBE0-D3(BJ)": -5.5, "r²SCAN-D4": 6.4}, {"member": "MoO2F2 + HN(CH3)2 → MoO2(N(CH3)2)F + HF", "ωB97M-V": 18.0, "PW6B95-D3(BJ)": 12.5, "PBE0-D3(BJ)": 9.3, "r²SCAN-D4": 18.9}, {"member": "MoO2F2 + N2H4 → MoO2(NH2NH)F + HF", "ωB97M-V": 17.8, "PW6B95-D3(BJ)": 13.3, "PBE0-D3(BJ)": 11.7, "r²SCAN-D4": 19.3}, {"member": "MoO2F2 + Si2Cl6 → MoO2(SiCl3)F + SiCl3F", "note": "Its own record has doubts.", "ωB97M-V": -30.6, "PW6B95-D3(BJ)": -26.2, "PBE0-D3(BJ)": -17.7, "r²SCAN-D4": -13.7}, {"member": "MoO2F2 + Si2H6 → MoH(O)2F + SiH3SiH2F", "ωB97M-V": 4.1, "PW6B95-D3(BJ)": 9.3, "PBE0-D3(BJ)": 14.4, "r²SCAN-D4": 23.7}, {"member": "MoO2F2 + Si2H6 → MoO2(SiH3)F + SiH3F", "note": "Its own record has doubts.", "ωB97M-V": -20.7, "PW6B95-D3(BJ)": -16.4, "PBE0-D3(BJ)": -7.1, "r²SCAN-D4": 2.4}, {"member": "MoO2F2 + SiCl4 → MoO2ClF + SiCl3F", "ωB97M-V": -49.4, "PW6B95-D3(BJ)": -53.2, "PBE0-D3(BJ)": -49.1, "r²SCAN-D4": -51.9}, {"member": "MoO2F2 + SiH(CH3)3 → MoH(O)2F + SiF(CH3)3", "ωB97M-V": -34.6, "PW6B95-D3(BJ)": -28.3, "PBE0-D3(BJ)": -23.8, "r²SCAN-D4": -16.6}, {"member": "MoO2F2 + SiH2Cl2 → MoH(O)2F + SiHCl2F", "ωB97M-V": -23.8, "PW6B95-D3(BJ)": -17.4, "PBE0-D3(BJ)": -13.0, "r²SCAN-D4": -6.9}, {"member": "MoO2F2 + SiH2Cl2 → MoO2(SiHCl2)F + HF", "note": "Its own record has doubts.", "ωB97M-V": 115.9, "PW6B95-D3(BJ)": 110.8, "PBE0-D3(BJ)": 105.2, "r²SCAN-D4": 130.6}, {"member": "MoO2F2 + SiH2Cl2 → MoO2ClF + SiH2ClF", "ωB97M-V": -42.0, "PW6B95-D3(BJ)": -46.3, "PBE0-D3(BJ)": -42.0, "r²SCAN-D4": -43.0}, {"member": "MoO2F2 + SiH2I2 → MoO2FI + SiH2FI", "ωB97M-V": -50.7, "PW6B95-D3(BJ)": -55.6, "PBE0-D3(BJ)": -48.7, "r²SCAN-D4": -51.5}, {"member": "MoO2F2 + SiH3N(CH3)2 → MoO2(N(CH3)2)F + SiH3F", "note": "Its own record has doubts.", "ωB97M-V": -59.8, "PW6B95-D3(BJ)": -66.6, "PBE0-D3(BJ)": -63.3, "r²SCAN-D4": -62.2}, {"member": "MoO2F2 + SiH4 → MoO2(SiH3)F + HF", "note": "Its own record has doubts.", "ωB97M-V": 110.4, "PW6B95-D3(BJ)": 107.5, "PBE0-D3(BJ)": 101.3, "r²SCAN-D4": 126.7}, {"member": "MoO2F2 + SiHCl3 → MoO2(SiCl3)F + HF", "note": "Its own record has doubts.", "ωB97M-V": 117.9, "PW6B95-D3(BJ)": 112.1, "PBE0-D3(BJ)": 106.5, "r²SCAN-D4": 131.8}, {"member": "MoO2F2 + TiCl4 → MoO2ClF + TiCl3F", "note": "Its own record has doubts.", "ωB97M-V": -25.1, "PW6B95-D3(BJ)": -23.4, "PBE0-D3(BJ)": -24.4, "r²SCAN-D4": -23.5}, {"member": "MoO2F2 + Zn(C2H5)2 → MoO2(C2H5)F + Zn(C2H5)F", "note": "Its own record has doubts.", "ωB97M-V": -2.2, "PW6B95-D3(BJ)": -5.0, "PBE0-D3(BJ)": -3.4, "r²SCAN-D4": 3.6}], "agreement": {"margin": 4.0, "all methods": {"on_each_member's_sign": {"agree": 27, "disagree": 1, "too_close_to_tell": 6}, "on_each_pair's_order": {"agree": 484, "disagree": 17, "too_close_to_tell": 60}}, "PW6B95-D3(BJ) against ωB97M-V": {"on_each_member's_sign": {"agree": 28, "disagree": 0, "too_close_to_tell": 6}, "on_each_pair's_order": {"agree": 504, "disagree": 2, "too_close_to_tell": 55}, "mean_difference": -2.2, "mean_absolute_difference_as_percent_of_the_mean_size": 11.0, "mean_absolute_difference_in_changes_between_members_as_percent_of_their_mean_size": 8.6}, "PBE0-D3(BJ) against ωB97M-V": {"on_each_member's_sign": {"agree": 28, "disagree": 1, "too_close_to_tell": 5}, "on_each_pair's_order": {"agree": 495, "disagree": 7, "too_close_to_tell": 59}, "mean_difference": -0.491, "mean_absolute_difference_as_percent_of_the_mean_size": 14.4, "mean_absolute_difference_in_changes_between_members_as_percent_of_their_mean_size": 15.0}, "r²SCAN-D4 against ωB97M-V": {"on_each_member's_sign": {"agree": 30, "disagree": 0, "too_close_to_tell": 4}, "on_each_pair's_order": {"agree": 491, "disagree": 15, "too_close_to_tell": 55}, "mean_difference": 5.94, "mean_absolute_difference_as_percent_of_the_mean_size": 18.0, "mean_absolute_difference_in_changes_between_members_as_percent_of_their_mean_size": 17.0}}}, {"quantity": "the enthalpy of the fastest path's highest saddle over the free reactants at 298 K, in kJ/mol", "methods_and_checks": ["Single points in def2-TZVPD in PySCF, on ωB97X-D3(BJ) structures (or in a few cases ωB97X-V's) that the learned potential OrbMol-v2 proposed, with harmonic thermal terms. Each is one reaction of free molecules in the gas, which was listed by rule, and the pair may react faster in another way. Against measurements on small molecules, ωB97M-V missed three of our five marks. Its reaction enthalpies are off by 7 kJ/mol on average (8%) in 27 cases with no transition metal, which passed, and by 20 (24%) in 14 with one, which missed. Its 16 rates of abstraction are off threefold on average, which passed. Its 12 other rates are off twentyfold, and their changes between like cases by 106%, which missed. The worst are its only two of transition metals: Ti(NMe2)4 with NH3 is ten million times too slow, for no known reason, and Fe(CO)4 with H2, which changes spin, 20,000 times too fast. Its 20 activation energies are off by 7 kJ/mol (42%), which missed. In that order CCSD(T), which lacks that Ti case, is off by 6%, 16%, elevenfold, eightfold and 21%. Four more cases have no calculated rate. Nearly all the rates are of silanes and germanes, and none is of Mo, W, Ru, Rh or Ir, nor of an exchange between centres, a silylation, an addition to an oxo or a transfer of O."], "members": [{"member": "MoO2F2 + (CH3)2NNH2 → MoO2(CH3N(CH3)NH)F + HF", "ωB97M-V": -1.4, "PW6B95-D3(BJ)": -1.6, "PBE0-D3(BJ)": -6.7, "r²SCAN-D4": -10.4}, {"member": "MoO2F2 + (CH3)3CNH2 → MoO2((CH3)3CNH)F + HF", "ωB97M-V": 19.3, "PW6B95-D3(BJ)": 18.9, "PBE0-D3(BJ)": 11.3, "r²SCAN-D4": 12.7}, {"member": "MoO2F2 + AlH(CH3)2 → MoH(O)2F + Al(CH3)2F", "note": "Its own record has doubts.", "ωB97M-V": -119.5, "PW6B95-D3(BJ)": -118.0, "PBE0-D3(BJ)": -110.6, "r²SCAN-D4": -108.8}, {"member": "MoO2F2 + BCl3 → MoO2ClF + BCl2F", "ωB97M-V": 9.2, "PW6B95-D3(BJ)": 12.8, "PBE0-D3(BJ)": 14.2, "r²SCAN-D4": 11.1}, {"member": "MoO2F2 + CH3CH(CH3)OH → MoO2(CH3CH(CH3)O)F + HF", "ωB97M-V": 0.5, "PW6B95-D3(BJ)": 2.3, "PBE0-D3(BJ)": -3.2, "r²SCAN-D4": -9.1}, {"member": "MoO2F2 + CH3OH → MoO2(CH3O)F + HF", "ωB97M-V": 7.7, "PW6B95-D3(BJ)": 10.2, "PBE0-D3(BJ)": 4.7, "r²SCAN-D4": -2.4}, {"member": "MoO2F2 + H2O2 → MoO2(OOH)F + HF", "ωB97M-V": 24.5, "PW6B95-D3(BJ)": 28.2, "PBE0-D3(BJ)": 24.3, "r²SCAN-D4": 7.6}, {"member": "MoO2F2 + HCl → MoO2ClF + HF", "ωB97M-V": 38.8, "PW6B95-D3(BJ)": 38.3, "PBE0-D3(BJ)": 31.3, "r²SCAN-D4": 24.3}, {"member": "MoO2F2 + HI → MoO2FI + HF", "ωB97M-V": 52.1, "PW6B95-D3(BJ)": 46.5, "PBE0-D3(BJ)": 40.7, "r²SCAN-D4": 38.0}, {"member": "MoO2F2 + HN(CH3)2 → MoO2(N(CH3)2)F + HF", "ωB97M-V": 23.7, "PW6B95-D3(BJ)": 25.9, "PBE0-D3(BJ)": 15.4, "r²SCAN-D4": 15.0}, {"member": "MoO2F2 + N2H4 → MoO2(NH2NH)F + HF", "ωB97M-V": 6.3, "PW6B95-D3(BJ)": 7.4, "PBE0-D3(BJ)": 0.9, "r²SCAN-D4": -4.8}, {"member": "MoO2F2 + Si2Cl6 → MoO2(SiCl3)F + SiCl3F", "note": "Its own record has doubts.", "ωB97M-V": 187.5, "PW6B95-D3(BJ)": 167.5, "PBE0-D3(BJ)": 187.6, "r²SCAN-D4": 186.8}, {"member": "MoO2F2 + Si2H6 → MoH(O)2F + SiH3SiH2F", "ωB97M-V": 68.0, "PW6B95-D3(BJ)": 63.5, "PBE0-D3(BJ)": 66.5, "r²SCAN-D4": 68.5}, {"member": "MoO2F2 + Si2H6 → MoO2(SiH3)F + SiH3F", "note": "Its own record has doubts.", "ωB97M-V": 124.6, "PW6B95-D3(BJ)": 110.1, "PBE0-D3(BJ)": 118.1, "r²SCAN-D4": 118.6}, {"member": "MoO2F2 + SiCl4 → MoO2ClF + SiCl3F", "ωB97M-V": 61.0, "PW6B95-D3(BJ)": 56.7, "PBE0-D3(BJ)": 63.2, "r²SCAN-D4": 61.3}, {"member": "MoO2F2 + SiH(CH3)3 → MoH(O)2F + SiF(CH3)3", "ωB97M-V": 40.8, "PW6B95-D3(BJ)": 37.7, "PBE0-D3(BJ)": 39.9, "r²SCAN-D4": 41.0}, {"member": "MoO2F2 + SiH2Cl2 → MoH(O)2F + SiHCl2F", "ωB97M-V": 64.8, "PW6B95-D3(BJ)": 56.9, "PBE0-D3(BJ)": 63.0, "r²SCAN-D4": 62.3}, {"member": "MoO2F2 + SiH2Cl2 → MoO2(SiHCl2)F + HF", "note": "Its own record has doubts.", "ωB97M-V": 178.7, "PW6B95-D3(BJ)": 170.7, "PBE0-D3(BJ)": 157.2, "r²SCAN-D4": 160.6}, {"member": "MoO2F2 + SiH2Cl2 → MoO2ClF + SiH2ClF", "ωB97M-V": 45.2, "PW6B95-D3(BJ)": 41.5, "PBE0-D3(BJ)": 47.2, "r²SCAN-D4": 45.3}, {"member": "MoO2F2 + SiH2I2 → MoO2FI + SiH2FI", "ωB97M-V": 40.1, "PW6B95-D3(BJ)": 30.2, "PBE0-D3(BJ)": 38.2, "r²SCAN-D4": 39.5}, {"member": "MoO2F2 + SiH3N(CH3)2 → MoO2(N(CH3)2)F + SiH3F", "note": "Its own record has doubts.", "ωB97M-V": -30.6, "PW6B95-D3(BJ)": -31.0, "PBE0-D3(BJ)": -28.0, "r²SCAN-D4": -31.7}, {"member": "MoO2F2 + SiH4 → MoO2(SiH3)F + HF", "note": "Its own record has doubts.", "ωB97M-V": 168.7, "PW6B95-D3(BJ)": 162.2, "PBE0-D3(BJ)": 149.1, "r²SCAN-D4": 152.6}, {"member": "MoO2F2 + SiHCl3 → MoO2(SiCl3)F + HF", "note": "Its own record has doubts.", "ωB97M-V": 187.2, "PW6B95-D3(BJ)": 178.4, "PBE0-D3(BJ)": 166.2, "r²SCAN-D4": 169.0}, {"member": "MoO2F2 + Zn(C2H5)2 → MoO2(C2H5)F + Zn(C2H5)F", "note": "Its own record has doubts.", "ωB97M-V": -7.8, "PW6B95-D3(BJ)": -12.5, "PBE0-D3(BJ)": -7.5, "r²SCAN-D4": -15.0}], "agreement": {"margin": 4.0, "all methods": {"on_each_member's_sign": {"agree": 20, "disagree": 1, "too_close_to_tell": 3}, "on_each_pair's_order": {"agree": 251, "disagree": 5, "too_close_to_tell": 20}}, "PW6B95-D3(BJ) against ωB97M-V": {"on_each_member's_sign": {"agree": 22, "disagree": 0, "too_close_to_tell": 2}, "on_each_pair's_order": {"agree": 261, "disagree": 0, "too_close_to_tell": 15}, "mean_difference": -3.61, "mean_absolute_difference_as_percent_of_the_mean_size": 7.9, "mean_absolute_difference_in_changes_between_members_as_percent_of_their_mean_size": 8.2}, "PBE0-D3(BJ) against ωB97M-V": {"on_each_member's_sign": {"agree": 21, "disagree": 0, "too_close_to_tell": 3}, "on_each_pair's_order": {"agree": 258, "disagree": 1, "too_close_to_tell": 17}, "mean_difference": -4.43, "mean_absolute_difference_as_percent_of_the_mean_size": 9.9, "mean_absolute_difference_in_changes_between_members_as_percent_of_their_mean_size": 10.6}, "r²SCAN-D4 against ωB97M-V": {"on_each_member's_sign": {"agree": 20, "disagree": 1, "too_close_to_tell": 3}, "on_each_pair's_order": {"agree": 257, "disagree": 2, "too_close_to_tell": 17}, "mean_difference": -6.56, "mean_absolute_difference_as_percent_of_the_mean_size": 12.3, "mean_absolute_difference_in_changes_between_members_as_percent_of_their_mean_size": 10.8}}}]}